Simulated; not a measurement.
{"subject": "Segregation of Al to the Σ5 (001) twist boundary of Mo (bcc)", "series": ["Guests at the Σ5 (001) twist boundary of Mo (bcc), in which the guest changes", "Al at the grain boundaries of Mo (bcc), in which the boundary changes", "Al at the Σ5 (001) twist boundary of bcc metals, in which the host changes"], "method": "Plane-wave PAW r²SCAN, at a cutoff of 450 eV, with no spin–orbit coupling, zero-point energy or entropy. The periodic cell has 164 sites and one guest for every 0.99 nm² of the boundary, 10.0 Å from its images. Its size is fixed, and its second boundary, whose atoms are held, is 13.1 Å away. The learned potential PET-MAD proposed forms at the boundary from 29 starts. r²SCAN relaxed 7 of those forms, mostly the likeliest to be lowest. The perfect crystal, in a cell of 128 sites, was searched likewise. The starts had the guest both on sites and in holes, and an atom that it replaces goes to the perfect crystal. The boundary has more symmetry than the whole cell, so some of the forms that were relaxed may be near copies. Only the lowest of any that match is listed. A guest beside a vacancy wasn't tried, and a large one may lie lower there. Relaxations ran to 0.015 eV/Å, looser than the program's default, on 4 k-points with a Gaussian smearing of 0.25 eV. Each energy is a single point on 22 k-points, at a smearing of 0.15 eV, with a search for lower electronic states, extrapolated to no smearing. In those the program solves a few k-points and interpolates to the rest, which isn't its default, and the search's trials take a coarser mesh. The other cells' meshes are about as dense. The other methods are such single points on r²SCAN's lowest structures, scaled to their own volume of Mo: PBEsol (300 eV, lengths × 0.9932) and RPBE (300 eV, lengths × 1.008). Neighbours are an element's atoms up to 1.25 times as far as its nearest. A Bader charge is left out where the program warned that the basins are ill-defined. A segregation energy is a form's energy less that of the guest's lowest form in the perfect crystal, so a negative one means that the boundary binds it. Whether the guest would dissolve or precipitate isn't tested.", "known_errors": "In our tests on 14 cases in metals, twice the area moved the lowest segregation energy by 0.04 eV on average (6% of the mean size, and at most 0.20 eV), and the change in the work of separation by 0.05 eV on average (5% of the mean size, and at most 0.39 eV). Harder searches on other potentials found a form over 0.05 eV lower, in the bulk or at the boundary, in none of 40 random cases, and on the faces in 1 of 40.", "lab_check": "This sort missed its lab check, of segregation energies in metals. Differences between guests' enthalpies in one metal were off by 0.43 eV, or 139% of their measured size. The median of three of our higher-energy boundaries stood for a polycrystal. Ours is the lowest site's energy at 0 K, while a measurement is made hot, and averages over many sites.", "clean_boundary": {"method": "r²SCAN", "crystal": "bcc", "sigma": 5, "disorientation_deg": 36.87, "energy_J_m2": 2.285, "excess_volume_A": 0.18, "work_of_separation_J_m2": 4.71, "roomiest_hole_radius_A": 2.09, "roomiest_hole_radius_in_the_bulk_A": 1.76, "repeat_in_coincidence_cells": 1, "found_by": "A search of 1,030 trials on interatomic potentials, ranked by the learned PET-MAD, varied the grains' slide, the boundary's number of atoms and its repeat, at the crystal's composition. r²SCAN relaxed the lowest candidates, and this is the lowest of those that ended soundly, or the simplest that ties with it. Another form lies within 3% of its energy."}, "in_the_perfect_crystal": [{"form": "in place of Mo", "r²SCAN": {"site_without_the_guest": {"neighbours": "14 Mo at a mean 2.91 Å", "Voronoi_volume_A3": 15.6}, "guest_to_neighbours_A": {"Mo": [2.76, 2.76, 2.76, 2.76, 2.76, 2.76, 2.76, 2.76, 3.11, 3.11, 3.11, 3.11, 3.11, 3.11]}, "guest_Voronoi_volume_A3": 15.9, "largest_move_of_the_host_A": 0.04, "guest_Bader_charge_e": 1.03}}], "at_the_boundary": [{"form": "in place of Mo, 0.4 Å from the plane", "r²SCAN": {"site_without_the_guest": {"neighbours": "10 Mo at a mean 2.78 Å", "Voronoi_volume_A3": 15.8}, "guest_to_neighbours_A": {"Mo": [2.56, 2.58, 2.66, 2.67, 2.73, 2.79, 2.85, 2.87, 2.89, 2.99]}, "guest_Voronoi_volume_A3": 15.7, "largest_move_of_the_host_A": 0.12, "segregation_energy_eV": -0.29}}, {"form": "in place of Mo, 0.4 Å from the plane", "r²SCAN": {"site_without_the_guest": {"neighbours": "10 Mo at a mean 2.78 Å", "Voronoi_volume_A3": 15.8}, "guest_to_neighbours_A": {"Mo": [2.56, 2.58, 2.66, 2.67, 2.73, 2.79, 2.86, 2.87, 2.89, 3.0, 3.19]}, "guest_Voronoi_volume_A3": 15.7, "largest_move_of_the_host_A": 0.11, "segregation_energy_eV": -0.28}}, {"form": "in place of Mo, 1.9 Å from the plane", "r²SCAN": {"site_without_the_guest": {"neighbours": "11 Mo at a mean 2.83 Å", "Voronoi_volume_A3": 15.9}, "guest_to_neighbours_A": {"Mo": [2.57, 2.62, 2.71, 2.71, 2.8, 2.83, 2.88, 2.98, 3.02, 3.02, 3.03, 3.08]}, "guest_Voronoi_volume_A3": 16.3, "largest_move_of_the_host_A": 0.27, "guest_Bader_charge_e": 1.14, "segregation_energy_eV": -0.19}}, {"form": "in place of Mo, 1.9 Å from the plane (the tightest site)", "r²SCAN": {"site_without_the_guest": {"neighbours": "13 Mo at a mean 2.87 Å", "Voronoi_volume_A3": 15.3}, "guest_to_neighbours_A": {"Mo": [2.68, 2.68, 2.7, 2.7, 2.71, 2.71, 2.76, 2.76, 2.96, 3.0, 3.01, 3.27, 3.27]}, "guest_Voronoi_volume_A3": 15.4, "largest_move_of_the_host_A": 0.19, "guest_Bader_charge_e": 0.98, "segregation_energy_eV": -0.11}}, {"form": "in place of Mo, on the plane (the roomiest site)", "r²SCAN": {"site_without_the_guest": {"neighbours": "12 Mo at a mean 2.93 Å", "Voronoi_volume_A3": 17.3}, "guest_to_neighbours_A": {"Mo": [2.68, 2.69, 2.83, 2.83, 2.85, 2.87, 2.9, 2.94, 3.0, 3.01, 3.19, 3.33]}, "guest_Voronoi_volume_A3": 17.4, "largest_move_of_the_host_A": 0.16, "guest_Bader_charge_e": 0.86, "segregation_energy_eV": -0.02}}], "lowest_form": {"segregation_energy_eV": {"r²SCAN": -0.29, "PBEsol": -0.21, "RPBE": -0.24}, "agreement": "The methods agree on the sign. In r²SCAN, PBEsol and RPBE the boundary binds the guest. They span 0.08 eV, or 28% of the largest."}, "cohesion": {"method": "The cell is parted at the weakest cut that was found for the clean boundary (others may be as weak) by 13 Å of vacuum, with a dipole correction, and relaxed. The change in the work of separation is the guest's energy on the faces less that in its lowest form at the boundary (Rice and Wang's measure), so a positive one strengthens it and a negative one embrittles it. This is ideal brittle parting, with no plasticity, and it matters only as far as the guest gathers there. r²SCAN relaxed 4 of the potential's forms on the faces.", "lab_check": "This sort passed its lab check, of the sign of a guest's effect on cohesion in metals. Most of those measurements are loose, and the size of the change is unchecked.", "doubts": ["Some of these results are doubtful; see the notes after them."], "with_the_guest_in_its_lowest_form_on_or_just_under_either_face": {"form": "in place of Mo, in the outermost plane of a face", "r²SCAN": {"site_without_the_guest": {"neighbours": "8 Mo at a mean 2.83 Å"}, "guest_to_neighbours_A": {"Mo": [2.72, 2.73, 2.73, 2.73, 2.99, 3.03, 3.1, 3.11, 3.19]}, "largest_move_of_the_host_A": 0.21, "guest_Bader_charge_e": 0.48, "change_in_work_function_eV": -0.21, "segregation_energy_eV": -1.1}, "change_in_work_of_separation_eV_per_guest": {"r²SCAN": -0.81, "PBEsol": -0.99, "RPBE": -0.81}, "at_this_coverage": {"r²SCAN": {"J_m2": -0.13, "percent_of_the_clean_work": -2.8}}, "agreement": "The methods agree on the sign. In r²SCAN, PBEsol and RPBE it lowers the work of separation of the boundary. They span 0.18 eV, or 18% of the largest."}, "with_the_guest_left_where_that_cut_finds_it": {"form": "in place of Mo, 1.4 Å beneath the outermost plane of a face, though open to the vacuum", "r²SCAN": {"site_without_the_guest": {"neighbours": "5 Mo at a mean 2.67 Å"}, "guest_to_neighbours_A": {"Mo": [2.71, 2.71, 2.71, 2.71, 3.05, 3.19, 3.2, 3.2, 3.2]}, "largest_move_of_the_host_A": 0.49, "guest_Bader_charge_e": 0.45, "change_in_work_function_eV": 0.01, "segregation_energy_eV": -1.06}, "change_in_work_of_separation_eV_per_guest": {"r²SCAN": -0.77, "PBEsol": -0.87, "RPBE": -0.71}, "at_this_coverage": {"r²SCAN": {"J_m2": -0.12, "percent_of_the_clean_work": -2.6}}, "agreement": "The methods agree on the sign. In r²SCAN, PBEsol and RPBE it lowers the work of this parting, which isn't the easiest. They span 0.16 eV, or 18% of the largest."}, "notes_on_the_results": {"doubts": ["The host's moves on the faces count from a stored cell, which moves by up to 0.5 Å with no guest."]}}, "structure": {"about": "The lowest form at the boundary, relaxed in r²SCAN, in Å, from the guest outwards. The boundary is normal to z.", "cell": [[9.964, 0.0, 0.0], [0.0, 9.964, 0.0], [-1.984, 1.984, 26.197]], "atoms": "Al 0.00 0.00 0.00; Mo 0.46 0.82 2.38; Mo 1.03 -1.93 -1.37; Mo -2.21 -0.64 -1.34; Mo -1.83 1.78 0.79; Mo 1.89 1.19 -1.56; Mo -1.17 -2.53 0.00; Mo 2.81 -0.35 0.37; Mo -0.98 2.24 -1.51; Mo 1.01 2.68 0.45; Mo -0.11 0.16 -2.99; Mo 1.22 -2.08 2.11; Mo -2.44 -0.42 2.12; Mo -0.60 -1.27 3.81; Mo -1.10 -2.76 -3.01; Mo 2.87 -0.80 -3.03; Mo 3.34 1.62 2.33; Mo -1.66 -3.37 2.30; Mo -0.59 3.71 2.33; Mo 0.65 -4.33 0.79; Mo -4.33 0.65 0.78; Mo -3.10 1.19 -3.00; Mo -1.63 1.71 3.81; Mo 0.92 3.19 -3.02; Mo 2.39 -0.29 3.82; Mo 3.11 -3.19 0.79; Mo 3.83 2.45 0.01; Mo -4.06 -2.16 0.36; Mo 1.38 2.73 3.82; Mo 0.89 -1.80 -4.56; Mo 4.78 0.13 -1.53; Mo 3.98 -2.73 -1.53; Mo -2.10 -0.78 -4.55; Mo -0.21 -4.85 -1.51; Mo -3.08 -3.77 -1.53; Mo 4.38 -1.27 2.33; Mo 1.89 1.20 -4.61; Mo -2.19 4.63 0.43; Mo -3.93 3.04 -1.32; Mo -3.73 2.85 2.13; Mo 1.88 -3.78 -3.01; Mo -1.10 2.20 -4.58; Mo 2.72 4.35 -1.32; Mo -4.06 -1.80 -3.01; Mo 3.89 2.23 -2.99; Mo 0.40 0.72 5.40; Mo -2.12 4.19 -3.00; Mo 2.54 4.54 2.11; Mo -3.59 -2.25 3.80; Mo 0.44 -4.26 3.79; Mo -2.58 -0.28 5.35; Mo 1.38 -2.26 5.34; Mo -4.54 0.72 3.79; Mo 3.34 -3.27 3.78; Mo -0.10 0.20 -6.14; Mo -1.59 -3.27 5.38; Mo -4.53 -4.16 2.32; Mo -2.59 4.69 3.81; Mo -0.60 3.71 5.39; Mo 3.39 1.71 5.40; Mo 3.88 -2.79 -4.59; Mo -0.11 -4.78 -4.59; Mo 4.87 0.20 -4.59; Mo -3.10 -3.78 -4.59; Mo 2.89 4.19 -4.55; Mo -1.10 -2.78 -6.15; Mo 2.88 -0.78 -6.16; Mo 4.38 3.71 3.81; Mo -4.08 3.18 -4.54; Mo 4.92 4.95 0.01; Mo -3.10 1.20 -6.14; Mo -3.60 2.71 5.34; Mo 0.89 3.20 -6.16; Mo 4.38 -1.28 5.40; Mo -0.60 -1.28 6.95; Mo -1.60 1.72 6.94; Mo 2.39 -0.28 6.96; Mo 1.88 -3.78 -6.14; Mo 4.87 -4.82 -3.00; Mo 2.40 4.71 5.34; Mo 3.88 2.20 -6.14; Mo 1.39 2.71 6.95; Mo -4.09 -1.79 -6.15; Mo -2.10 4.19 -6.15; Mo 0.89 -1.78 -7.70; Mo -2.09 -0.79 -7.71; Mo 1.88 1.22 -7.76; Mo -1.11 2.20 -7.71; Mo -3.59 -2.27 6.95; Mo 0.40 -4.26 6.94; Mo -4.58 -4.26 5.38; Mo -4.58 0.72 6.95; Mo 3.38 -3.27 6.93; Mo 0.40 0.71 8.52; Mo -2.59 4.70 6.95; Mo -2.59 -0.28 8.50; Mo 1.39 -2.28 8.49; Mo 4.38 3.70 6.94; Mo 3.88 -2.78 -7.72; Mo -0.11 -4.78 -7.75; Mo -3.10 -3.77 -7.75; Mo 4.88 0.20 -7.75; Mo 4.88 -4.78 -6.14; Mo 2.89 4.19 -7.71; Mo -4.09 3.20 -7.70; Mo -0.09 0.21 -9.28; Mo -1.60 -3.27 8.55; Mo -0.59 3.70 8.55; Mo 3.38 1.71 8.55; Mo -3.59 2.71 8.50; Mo 2.89 -0.75 -9.30; Mo -1.11 -2.82 -9.30; Mo 0.89 3.20 -9.29; Mo -3.12 1.21 -9.28; Mo 2.39 4.70 8.50; Mo -0.60 -1.31 10.08; Mo 1.86 -3.77 -9.28; Mo -5.57 -1.28 8.55; Mo 3.87 2.17 -9.30; Mo -4.09 -1.78 -9.29; Mo -1.60 1.73 10.08; Mo 2.43 -0.28 10.10; Mo -2.09 4.23 -9.30; Mo 1.39 2.70 10.09; Mo -4.59 -4.27 8.51; Mo 0.89 -1.78 -10.75; Mo -3.59 -2.28 10.09; Mo -2.00 -0.72 -10.78; Mo -1.21 2.14 -10.78; Mo 3.38 -3.26 10.08; Mo -4.62 0.70 10.10; Mo 1.73 1.36 -10.97; Mo -2.55 4.70 10.10; Mo 4.90 -4.77 -9.28; Mo 0.36 5.69 10.10; Mo 0.33 0.60 11.57; Mo 3.77 -2.84 -10.78; Mo -2.53 -0.19 11.57; Mo 1.39 -2.28 11.55; Mo -4.09 3.20 -10.75; Mo -3.25 -3.62 -10.97; Mo 0.04 -4.92 -10.97; Mo 5.03 0.06 -10.97; Mo -5.58 3.68 10.08; Mo -0.45 3.54 11.77; Mo -1.75 -3.13 11.77; Mo 3.23 1.85 11.77; Mo -3.59 2.70 11.55; Mo 2.99 -5.70 -10.78; Mo 2.82 -0.54 -12.31; Mo -0.03 -0.21 -12.70; Mo -1.05 -3.02 -12.31; Mo 2.46 4.80 11.57; Mo -5.43 -1.44 11.77; Mo 3.94 1.96 -12.31; Mo -3.18 1.63 -12.70; Mo 1.81 -3.35 -12.70; Mo -0.36 2.65 -13.09; Mo -2.85 -1.22 -13.09; Mo -2.16 -5.52 -12.31; Mo -4.65 5.58 11.57; Mo 2.14 3.76 -13.09; Mo 4.62 -2.34 -13.09; Mo 4.95 -5.19 -12.70"}, "run_times": ["relaxations with the learned potential PET-MAD, which propose the guest's sites, 3 runs (128 to 164 atoms): 113 to 341 s each on 16 vCPUs (AMD EPYC).", "r²SCAN relaxation, 4 runs (128 to 129 atoms): 158 to 359 s each on 8 vCPUs (AMD EPYC).", "r²SCAN single point, with a search for lower electronic states, in the DFT code, 8 runs (128 to 164 atoms): 340 to 2,006 s each on 16 vCPUs (AMD EPYC, Intel Xeon).", "r²SCAN single point, with a search for lower electronic states, in the DFT code, 2 runs (128 to 164 atoms): 37 to 82 s each on one H200.", "PBEsol stresses of the perfect crystal, for its lattice, in the DFT code (1 atoms): 5 s on 16 vCPUs (AMD EPYC).", "PBEsol single point, with a search for lower electronic states, in the DFT code, 3 runs (128 to 164 atoms): 144 to 620 s each on 16 vCPUs (AMD EPYC, Intel Xeon).", "RPBE stresses of the perfect crystal, for its lattice, in the DFT code (1 atoms): 4 s on 16 vCPUs (AMD EPYC).", "RPBE single point, with a search for lower electronic states, in the DFT code, 3 runs (128 to 164 atoms): 100 to 527 s each on 16 vCPUs (AMD EPYC).", "r²SCAN relaxation, 15 runs (164 to 165 atoms): 398 to 1,914 s each on 16 vCPUs (AMD EPYC, AMD EPYC 9755, Intel Xeon).", "PBEsol single point, with a search for lower electronic states, in the DFT code, 2 runs (164 atoms): 26 to 29 s each on one H200.", "RPBE single point, with a search for lower electronic states, in the DFT code, 2 runs (164 atoms): 26 to 32 s each on one H200.", "r²SCAN relaxation (164 atoms): 37 s on one H200.", "r²SCAN relaxation (164 atoms): 36 s on one H100.", "r²SCAN single point, with a search for lower electronic states, in the DFT code, 2 runs (164 atoms): 89 to 98 s each on one H100.", "PBEsol single point, with a search for lower electronic states, in the DFT code, 2 runs (164 atoms): 33 to 36 s each on one H100.", "RPBE single point, with a search for lower electronic states, in the DFT code, 2 runs (164 atoms): 34 to 41 s each on one H100."]}